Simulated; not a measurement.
{"material": "Cmcm VB(001) on P4/nmm AgLaOS(102)", "family": "metals on semiconductors and insulators", "design": {"substrate": "AgLaOS", "film": "VB", "fit": 1}, "method": "One abrupt interface between two stoichiometric slabs in vacuum, at 0 K, with the film strained to the substrate. Indices are on the axes of each space group's standard setting. Each crystal was relaxed beforehand in r²SCAN+rVV10 in VASP. The learned potential PET-MAD ranked its faces and endings, and with D3 chose the arrangement, and but for magnetic metals and some other magnets set the film's thinning and inner displacements and each slab's far face, which DFT holds as they are. r²SCAN+rVV10 in our DFT code (PAW, 480 eV, dipole correction) relaxed up to 6 Å on each side of the interface, and the same atoms of each slab alone, for up to three pairs of endings. The values are those of the pair with the highest work of separation less the cost of its two cuts, which is the potential's less what the bare slabs gain in DFT. Band edges are those of the unstrained bulk crystals in HSE06, plus any spin–orbit shift from r²SCAN in VASP, lined up by the atoms' potentials in each slab's middle, and followed to the interface along any field there.", "check_against_measurements": {"summary": "The barriers were compared with published measurements on 249 pairs, whatever face was measured and with a pair's two barriers related by its measured gap, and were 0.45 eV off for electrons and 0.53 for holes (root mean square), with the largest misses on wide gaps. Their differences between two substrates under one metal beat predicting none, though for electrons only narrowly without the gaps of over 5 eV, but those between two metals on one substrate didn't: they were 0.44 eV off against 0.38, though 70% of those measured at 0.2 eV or more had the right sign. The works were compared with those of 62 pairs, mostly from liquid drops on ceramics or glass and then raised by 28% (the median by which the solid metals' calculated surface energies exceed their liquids' measured surface tensions), and were 0.76 J/m² too high on average, most of all on nitrides, SiC and diamond, and their differences were worse than predicting none (1.04 against 0.54 J/m²). The dipole is unchecked. Where two metals' barriers were calculated to differ by 0.65 eV or more, the measured difference was typically a third of that, so a ranking of metals is the calculation's, and may not hold in real contacts. The 25 electron barriers that were calculated at 0.6 eV or less, with 1.5 eV or more for holes, were 0.5 eV too low on average. About a fifth of the library was added after this comparison: most of its magnets, ordered alloys and semimetals, every crystal of over 24 atoms, and those with Pr, Nd or a noble gas. Eleven electron barriers with those metals, seven of them Cr's, were then 0.77 eV off, or 0.43 without Cr on BN, which was 2.2 eV too low. Three more were stopped unfinished.", "properties": {"electron barrier": {"bar": "missed, with an error in a change of substrate of 0.63 eV, against a bar of 0.40 and 1.31 for predicting no change", "least_change_taken_as_resolved": "0.65 eV"}, "hole barrier": {"bar": "missed, with an error in a change of substrate of 0.80 eV, against a bar of 0.40 and 1.71 for predicting no change", "least_change_taken_as_resolved": "0.8 eV"}}, "failed": {"a barrier's change between two metals on one substrate": "an error of 0.44 eV, against a bar of 0.40 and 0.38 for predicting no change", "work of separation": "an error in a change of 1.04 J/m², against a bar of 0.45 and 0.54 for predicting no change"}}, "known_limit": "Against measurements of liquid metals on crystals with a gap, this method's works of separation did worse than predicting no change. They are those of ideal, clean faces, and can be many times the measured ones, above all on diamond, SiC and nitrides.", "warnings": ["Nothing tests how far the two crystals would react in time, or whether this interface could be grown. Other faces, endings or oxygen contents can give very different values."], "caution": "Some of these results are doubtful; see the notes after them.", "substrate": {"formula": "AgLaOS", "space_group": "P4/nmm", "lattice_lengths_A": [4.052, 4.052, 9.009], "face": "(102)", "cells_in_the_ending": 1, "outer_planes_before_relaxing": "AgO, S at 0.3 Å, La₂ at 0.8 Å, S at 1.2 Å", "on_the_relaxed_bare_face": "each element's outermost atom lies at a depth of 0.0 Å for O, 0.2 Å for Ag, 0.3 Å for S and 0.7 Å for La", "hse06_gap_eV": 2.39, "r2scan_rvv10_gap_without_spin_orbit_coupling_eV": 1.77, "spin_orbit_coupling_included": true, "bare_ionisation_energy_eV": 5.05, "bare_electron_affinity_eV": 2.65}, "film": {"formula": "VB", "space_group": "Cmcm", "lattice_lengths_A": [3.031, 7.999, 2.955], "face": "(001)", "cells_in_the_ending": 1, "outer_planes_before_relaxing": "VB, VB at 1.5 Å, VB at 3.0 Å", "on_the_relaxed_bare_face": "each element's outermost atom lies at a depth of 0.0 Å for B and 0.0 Å for V", "note": "The lattice lengths are the unstrained crystal's, and the bare levels the strained film's.", "bare_work_function_eV": 4.08}, "fit": "8 cells of VB(001) on 2 of AgLaOS(102), with [010] along [010], in 98.2 Å² and 224 atoms; the film is strained by +1.3% and +0.0% in the plane and +0.0% along its normal", "values": {"electron_barrier_eV": 0.32, "hole_barrier_eV": 2.07, "work_of_separation_J_per_m2": 1.96, "shortest_distance_across_A": 1.89, "interface_dipole_eV": 1.1}, "standard_errors": {}, "definitions": {"electron_barrier_eV": "The substrate's conduction edge less the Fermi level.", "hole_barrier_eV": "The Fermi level less the substrate's valence edge.", "work_of_separation_J_per_m2": "The energy to part the interface into two relaxed slabs, with the film still strained.", "shortest_distance_across_A": "The shortest distance between an atom of the substrate and one of the film.", "interface_dipole_eV": "How far joining raises the film's levels against the substrate's, from where a common vacuum level puts them."}, "search": ["the learned potential PET-MAD, with D3's dispersion, relaxed 32 placings, and has a work of separation of 2.28 J/m² for this one", "AgLaOS ends, before relaxing and in one cell of its face, in AgO, S at 0.3 Å, La₂ at 0.8 Å, S at 1.2 Å", "VB ends, before relaxing and in one cell of its face, in VB, VB at 1.5 Å, VB at 3.0 Å"], "other_endings": [], "bonding": "shortest distance across 1.89 Å (V–O, the film's atom first); contacts within 1.17 times their covalent radii and 0.7 Å of both atoms' shortest: V–O 3.1 per nm² at 1.89–2.19 Å, B–Ag 6.1 per nm² at 2.27–2.40 Å, V–S 5.1 per nm² at 2.43–2.90 Å, V–Ag 11.2 per nm² at 2.69–2.97 Å, B–La 2.0 per nm² at 2.86–2.90 Å, V–La 1.0 per nm² at 3.10 Å", "structure": {"cell_A": [[8.104, 0.0, 0.0], [0.0, 12.118, 0.0], [0.0, 0.0, 43.2]], "symbols": "Ag O S La La S Ag O Ag O S La La S Ag O Ag O S La La S Ag O Ag O S La La S Ag O Ag O S La La S Ag O Ag O S La La S Ag O Ag O S La La S Ag O Ag O S La La S Ag O Ag O S La La S Ag O Ag O S La La S Ag O Ag O S La La S Ag O Ag O S La La S Ag O V B V B V B V B V B V B V B V B V B V B V B V B V B V B V B V B V B V B V B V B V B V B V B V B V B V B V B V B V B V B V B V B V B V B V B V B V B V B V B V B V B V B V B V B V B V B V B V B V B V B V B V B V B V B V B V B V B V B V B V B V B V B V B V B", "substrate_atoms": 96, "positions_from_the_learned_potential_A": [[0.0, 10.71, 7.54], [0.0, 4.63, 7.25], [0.0, 1.23, 7.51], [8.1, 6.86, 7.98], [2.02, 3.72, 7.98], [2.03, 9.27, 8.1], [2.03, 0.14, 8.7], [2.03, 5.94, 8.73], [8.1, 1.32, 10.2], [0.0, 7.31, 10.24], [0.0, 3.93, 10.55], [8.1, 9.61, 10.88], [2.03, 6.4, 11.08], [2.03, 12.06, 11.36], [2.02, 2.6, 11.72], [2.03, 8.68, 11.69], [0.0, 3.99, 13.2], [0.0, 10.05, 13.2], [0.0, 6.64, 13.55], [0.0, 0.2, 13.88], [2.03, 9.13, 14.03], [2.03, 2.7, 14.36], [2.03, 5.34, 14.71], [2.03, 11.4, 14.71], [0.0, 6.7, 16.21], [0.0, 0.64, 16.21], [0.0, 9.35, 16.56], [0.0, 2.91, 16.9], [2.03, 11.84, 17.04], [2.03, 5.41, 17.38], [2.03, 8.05, 17.72], [2.03, 1.99, 17.72], [0.22, 9.46, 19.32], [8.09, 3.34, 19.25], [0.0, 12.1, 19.58], [8.07, 5.65, 19.8], [2.02, 2.4, 20.0], [1.98, 8.07, 20.56], [0.91, 11.36, 21.67], [2.0, 4.71, 20.62], [7.69, 11.99, 24.15], [8.06, 6.03, 22.24], [1.82, 2.32, 23.0], [8.06, 8.28, 23.02], [1.99, 5.14, 22.86], [2.12, 10.57, 23.64], [3.71, 1.39, 24.19], [2.09, 7.36, 24.09], [4.05, 10.71, 7.54], [4.05, 4.63, 7.25], [4.05, 1.23, 7.51], [4.05, 6.86, 7.98], [6.08, 3.72, 7.98], [6.08, 9.27, 8.1], [6.08, 0.14, 8.7], [6.08, 5.94, 8.73], [4.05, 1.32, 10.2], [4.05, 7.31, 10.24], [4.06, 3.93, 10.55], [4.05, 9.61, 10.88], [6.08, 6.4, 11.08], [6.08, 12.06, 11.36], [6.08, 2.6, 11.72], [6.08, 8.68, 11.69], [4.05, 3.99, 13.2], [4.05, 10.05, 13.2], [4.05, 6.64, 13.55], [4.05, 0.2, 13.88], [6.08, 9.13, 14.03], [6.08, 2.7, 14.36], [6.08, 5.34, 14.71], [6.08, 11.4, 14.71], [4.05, 6.7, 16.21], [4.05, 0.64, 16.21], [4.05, 9.35, 16.56], [4.05, 2.91, 16.9], [6.08, 11.84, 17.04], [6.08, 5.41, 17.38], [6.08, 8.05, 17.72], [6.08, 1.99, 17.72], [3.74, 9.57, 19.48], [4.05, 3.34, 19.25], [4.05, 12.1, 19.6], [4.04, 5.65, 19.78], [6.07, 2.37, 20.0], [6.04, 8.09, 20.37], [6.17, 10.72, 20.61], [6.06, 4.69, 20.66], [3.86, 11.66, 22.04], [4.03, 6.02, 22.17], [5.86, 1.91, 22.93], [4.02, 8.28, 22.95], [6.0, 5.11, 22.9], [5.96, 10.42, 23.24], [7.73, 2.88, 24.22], [6.06, 7.33, 23.79], [3.61, 1.38, 35.95], [1.12, 1.38, 35.95], [1.89, 2.89, 34.57], [4.21, 2.89, 34.51], [3.55, 1.38, 33.03], [1.2, 1.38, 33.04], [1.89, 2.89, 31.57], [4.24, 2.89, 31.57], [3.55, 1.37, 30.09], [1.21, 1.38, 30.09], [1.9, 2.89, 28.61], [4.25, 2.89, 28.64], [3.57, 1.38, 27.11], [1.26, 1.36, 27.13], [1.9, 2.89, 25.68], [4.31, 2.96, 25.78], [7.66, 2.89, 35.95], [5.17, 2.89, 35.95], [5.95, 4.41, 34.57], [0.16, 4.41, 34.51], [7.6, 2.89, 33.03], [5.25, 2.89, 33.04], [5.94, 4.41, 31.57], [0.19, 4.41, 31.57], [7.61, 2.89, 30.09], [5.25, 2.89, 30.1], [5.95, 4.41, 28.64], [0.2, 4.4, 28.61], [7.63, 2.89, 27.09], [5.28, 2.88, 27.19], [5.93, 4.4, 25.84], [0.3, 4.5, 25.64], [3.61, 4.41, 35.95], [1.12, 4.41, 35.95], [1.89, 5.92, 34.57], [4.21, 5.92, 34.51], [3.55, 4.41, 33.03], [1.2, 4.41, 33.04], [1.89, 5.92, 31.57], [4.24, 5.92, 31.57], [3.55, 4.4, 30.1], [1.2, 4.41, 30.09], [1.89, 5.93, 28.62], [4.24, 5.92, 28.64], [3.54, 4.41, 27.12], [1.24, 4.43, 27.1], [1.87, 6.12, 25.69], [4.31, 5.88, 25.76], [7.66, 5.92, 35.95], [5.17, 5.92, 35.95], [5.95, 7.44, 34.57], [0.16, 7.44, 34.51], [7.6, 5.92, 33.03], [5.25, 5.92, 33.04], [5.94, 7.44, 31.57], [0.19, 7.44, 31.57], [7.6, 5.92, 30.1], [5.25, 5.92, 30.11], [5.94, 7.44, 28.64], [0.18, 7.44, 28.64], [7.59, 5.92, 27.12], [5.26, 5.93, 27.2], [5.86, 7.38, 25.62], [0.14, 7.47, 25.85], [3.61, 7.44, 35.95], [1.12, 7.44, 35.95], [1.89, 8.95, 34.57], [4.21, 8.95, 34.51], [3.55, 7.44, 33.03], [1.2, 7.44, 33.04], [1.89, 8.95, 31.57], [4.24, 8.95, 31.57], [3.55, 7.44, 30.1], [1.2, 7.44, 30.11], [1.89, 8.95, 28.63], [4.24, 8.95, 28.63], [3.54, 7.43, 27.15], [1.2, 7.47, 27.19], [1.85, 8.89, 25.58], [4.27, 8.92, 25.75], [7.66, 8.95, 35.95], [5.17, 8.95, 35.95], [5.95, 10.47, 34.57], [0.16, 10.47, 34.51], [7.6, 8.95, 33.03], [5.25, 8.95, 33.04], [5.94, 10.47, 31.57], [0.19, 10.47, 31.57], [7.6, 8.96, 30.1], [5.25, 8.95, 30.1], [5.94, 10.46, 28.62], [0.19, 10.47, 28.63], [7.56, 8.96, 27.13], [5.26, 8.94, 27.15], [5.84, 10.44, 25.61], [0.19, 10.4, 25.78], [3.61, 10.47, 35.95], [1.12, 10.46, 35.95], [1.89, 11.98, 34.57], [4.21, 11.98, 34.51], [3.55, 10.47, 33.03], [1.2, 10.47, 33.04], [1.89, 11.98, 31.57], [4.24, 11.98, 31.57], [3.55, 10.47, 30.1], [1.2, 10.47, 30.1], [1.89, 11.97, 28.61], [4.25, 11.98, 28.62], [3.55, 10.46, 27.11], [1.22, 10.44, 27.15], [1.9, 11.88, 25.68], [4.3, 11.96, 25.74], [7.66, 11.98, 35.95], [5.17, 11.98, 35.95], [5.95, 1.38, 34.57], [0.16, 1.38, 34.51], [7.6, 11.98, 33.03], [5.25, 11.98, 33.04], [5.94, 1.38, 31.57], [0.19, 1.38, 31.57], [7.61, 11.98, 30.09], [5.25, 11.98, 30.1], [5.95, 1.37, 28.63], [0.2, 1.37, 28.61], [7.61, 11.97, 27.1], [5.29, 11.98, 27.14], [5.9, 1.42, 25.7], [0.28, 1.32, 25.74]], "relaxed_positions_A": [[0.0, 10.71, 7.54], [0.0, 4.63, 7.25], [0.0, 1.23, 7.51], [8.1, 6.86, 7.98], [2.02, 3.72, 7.98], [2.03, 9.27, 8.1], [2.03, 0.14, 8.7], [2.03, 5.94, 8.73], [8.1, 1.32, 10.2], [0.0, 7.31, 10.24], [0.0, 3.93, 10.55], [8.1, 9.61, 10.88], [2.03, 6.4, 11.08], [2.03, 12.06, 11.36], [2.02, 2.6, 11.72], [2.03, 8.68, 11.69], [0.0, 3.99, 13.2], [0.0, 10.05, 13.2], [0.0, 6.64, 13.55], [0.0, 0.2, 13.88], [2.03, 9.13, 14.03], [2.03, 2.7, 14.36], [2.03, 5.34, 14.71], [2.03, 11.4, 14.71], [0.0, 6.7, 16.21], [0.0, 0.64, 16.21], [0.0, 9.35, 16.56], [0.0, 2.91, 16.9], [2.03, 11.84, 17.04], [2.03, 5.41, 17.38], [2.03, 8.05, 17.72], [2.03, 1.99, 17.72], [0.19, 9.45, 19.38], [8.1, 3.34, 19.24], [0.02, 12.09, 19.56], [8.09, 5.66, 19.85], [2.03, 2.41, 20.01], [2.01, 8.07, 20.49], [0.91, 11.38, 21.68], [2.01, 4.71, 20.64], [7.67, 12.0, 24.19], [8.09, 6.04, 22.25], [1.77, 2.26, 22.97], [8.04, 8.26, 23.11], [2.02, 5.1, 22.91], [2.07, 10.57, 23.66], [3.67, 1.35, 24.21], [2.06, 7.32, 24.12], [4.05, 10.71, 7.54], [4.05, 4.63, 7.25], [4.05, 1.23, 7.51], [4.05, 6.86, 7.98], [6.08, 3.72, 7.98], [6.08, 9.27, 8.1], [6.08, 0.14, 8.7], [6.08, 5.94, 8.73], [4.05, 1.32, 10.2], [4.05, 7.31, 10.24], [4.06, 3.93, 10.55], [4.05, 9.61, 10.88], [6.08, 6.4, 11.08], [6.08, 12.06, 11.36], [6.08, 2.6, 11.72], [6.08, 8.68, 11.69], [4.05, 3.99, 13.2], [4.05, 10.05, 13.2], [4.05, 6.64, 13.55], [4.05, 0.2, 13.88], [6.08, 9.13, 14.03], [6.08, 2.7, 14.36], [6.08, 5.34, 14.71], [6.08, 11.4, 14.71], [4.05, 6.7, 16.21], [4.05, 0.64, 16.21], [4.05, 9.35, 16.56], [4.05, 2.91, 16.9], [6.08, 11.84, 17.04], [6.08, 5.41, 17.38], [6.08, 8.05, 17.72], [6.08, 1.99, 17.72], [3.85, 9.54, 19.5], [4.05, 3.35, 19.24], [4.05, 12.09, 19.6], [4.04, 5.66, 19.82], [6.08, 2.39, 20.02], [6.06, 8.1, 20.36], [6.19, 10.78, 20.69], [6.08, 4.7, 20.67], [3.81, 11.6, 22.05], [4.02, 6.03, 22.19], [5.8, 2.0, 22.93], [4.01, 8.27, 23.03], [6.02, 5.13, 22.93], [5.97, 10.46, 23.26], [7.71, 2.86, 24.24], [6.04, 7.36, 23.82], [3.6, 1.36, 36.02], [1.12, 1.36, 36.02], [1.89, 2.88, 34.64], [4.21, 2.88, 34.58], [3.54, 1.36, 33.1], [1.19, 1.36, 33.11], [1.89, 2.88, 31.64], [4.24, 2.88, 31.64], [3.54, 1.36, 30.16], [1.19, 1.36, 30.16], [1.88, 2.88, 28.68], [4.23, 2.87, 28.7], [3.54, 1.35, 27.17], [1.24, 1.35, 27.2], [1.87, 2.88, 25.76], [4.29, 2.95, 25.84], [7.66, 2.88, 36.02], [5.17, 2.88, 36.02], [5.94, 4.39, 34.64], [0.16, 4.39, 34.58], [7.6, 2.88, 33.1], [5.24, 2.88, 33.11], [5.94, 4.39, 31.64], [0.19, 4.39, 31.64], [7.6, 2.88, 30.15], [5.24, 2.87, 30.17], [5.93, 4.39, 28.7], [0.19, 4.39, 28.67], [7.61, 2.88, 27.16], [5.25, 2.87, 27.26], [5.93, 4.38, 25.93], [0.27, 4.5, 25.68], [3.6, 4.39, 36.02], [1.12, 4.39, 36.02], [1.89, 5.91, 34.64], [4.21, 5.91, 34.58], [3.54, 4.39, 33.1], [1.19, 4.39, 33.11], [1.89, 5.91, 31.64], [4.24, 5.91, 31.64], [3.54, 4.39, 30.16], [1.19, 4.39, 30.16], [1.87, 5.91, 28.69], [4.23, 5.91, 28.71], [3.52, 4.41, 27.18], [1.22, 4.42, 27.17], [1.84, 6.11, 25.78], [4.32, 5.86, 25.8], [7.66, 5.91, 36.02], [5.17, 5.91, 36.02], [5.94, 7.42, 34.64], [0.16, 7.42, 34.58], [7.6, 5.91, 33.1], [5.24, 5.91, 33.11], [5.94, 7.42, 31.64], [0.19, 7.42, 31.64], [7.59, 5.9, 30.16], [5.24, 5.91, 30.17], [5.93, 7.43, 28.7], [0.17, 7.42, 28.72], [7.58, 5.91, 27.19], [5.25, 5.92, 27.26], [5.87, 7.37, 25.7], [0.1, 7.47, 25.9], [3.6, 7.42, 36.02], [1.12, 7.42, 36.02], [1.89, 8.94, 34.64], [4.21, 8.94, 34.58], [3.54, 7.42, 33.1], [1.19, 7.42, 33.11], [1.89, 8.94, 31.64], [4.24, 8.94, 31.64], [3.54, 7.43, 30.17], [1.19, 7.43, 30.17], [1.87, 8.94, 28.69], [4.23, 8.93, 28.69], [3.54, 7.42, 27.2], [1.17, 7.46, 27.25], [1.84, 8.88, 25.64], [4.25, 8.91, 25.8], [7.66, 8.94, 36.02], [5.17, 8.94, 36.02], [5.94, 10.45, 34.64], [0.16, 10.45, 34.58], [7.6, 8.94, 33.1], [5.24, 8.94, 33.11], [5.94, 10.45, 31.64], [0.19, 10.45, 31.64], [7.59, 8.94, 30.17], [5.24, 8.94, 30.17], [5.93, 10.45, 28.67], [0.19, 10.45, 28.7], [7.56, 8.95, 27.21], [5.26, 8.92, 27.2], [5.82, 10.43, 25.69], [0.18, 10.37, 25.84], [3.6, 10.45, 36.02], [1.12, 10.45, 36.02], [1.89, 11.97, 34.64], [4.21, 11.96, 34.58], [3.54, 10.45, 33.1], [1.19, 10.45, 33.11], [1.89, 11.97, 31.64], [4.24, 11.96, 31.64], [3.55, 10.45, 30.16], [1.19, 10.45, 30.17], [1.87, 11.96, 28.68], [4.24, 11.97, 28.68], [3.55, 10.44, 27.18], [1.21, 10.42, 27.22], [1.87, 11.87, 25.76], [4.27, 11.94, 25.8], [7.66, 11.96, 36.02], [5.17, 11.96, 36.02], [5.94, 1.36, 34.64], [0.16, 1.36, 34.58], [7.6, 11.97, 33.1], [5.24, 11.97, 33.11], [5.94, 1.36, 31.64], [0.19, 1.36, 31.64], [7.6, 11.96, 30.16], [5.24, 11.96, 30.16], [5.94, 1.35, 28.69], [0.19, 1.36, 28.68], [7.59, 11.94, 27.17], [5.28, 11.96, 27.21], [5.86, 1.4, 25.76], [0.27, 1.31, 25.81]], "largest_force_eV_per_A": 0.077}, "notes_on_the_results": {"warnings": ["The joined cell has rearranged, moving an atom of Ag in AgLaOS by 2.3 Å, and another search could end elsewhere."]}, "run_times": ["structure search with the learned potential PET-MAD and D3 (224 atoms): 444 s on 16 vCPUs (AMD EPYC).", "r²SCAN+rVV10 potentials and edges of a bulk crystal in our DFT code (8 atoms): 13 s on 16 vCPUs (Intel Xeon).", "HSE06 band edges of a bulk crystal in our DFT code (8 atoms): 17 s on 16 vCPUs (Intel Xeon).", "r²SCAN+rVV10 relaxation of a slab in our DFT code, 3 runs (96 to 224 atoms): 99 to 1,555 s each on 16 vCPUs (Intel Xeon).", "r²SCAN+rVV10 single point of a slab in our DFT code (224 atoms): 459 s on 60 vCPUs (Intel Xeon).", "r²SCAN+rVV10 single point of a slab in our DFT code, 2 runs (96 to 128 atoms): 164 to 197 s each on 16 vCPUs (Intel Xeon)."]}